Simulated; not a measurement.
{"series": "The size of Rh on a site of Ga in crystals with a gap, at the charge +2", "what_changes": "the host", "about": "These values are gathered from the members' own records, and the series may have further members that aren't given here. A pair of members is compared in the methods that have both. The methods disagree on it if two put it in opposite orders, each by more than any stated margin, and it's otherwise too close to tell if one is within that margin. Signs are counted likewise. A percentage is null where the mean size is within the margin. Agreement between methods doesn't show that they're right.", "quantities": [{"quantity": "the relaxation volume with the Fermi level tied to the conduction band's edge, in Å³", "methods_and_checks": ["Plane-wave PAW DFT, from supercells' stresses, with each method on its own lattice. Against measurements, and as a share of their mean size, HSE06 missed the volumes of 12 dopants in Si, Ge, GaAs and diamond by 20% on average, the pressure shifts of 16 levels in Si, Ge, GaAs and InP by 19%, and the traceless dipoles of 6 defects in Si and diamond by 26%, with every clear sign right. Most of those levels' shifts are largely the band's own. No other host was checked, and so no oxide or nitride."], "members": [{"member": "crystalline InGaZnO4 with Ga and Zn ordered", "HSE06": 15.8, "DD-r²SCAN": 15.6, "r²SCAN": 15.0}, {"member": "β-Ga2O3", "HSE06": 16.7, "DD-r²SCAN": 16.3, "r²SCAN": 16.5}], "agreement": {"margin": 0.7, "all methods": {"on_each_member's_sign": {"agree": 2, "disagree": 0}, "on_each_pair's_order": {"agree": 0, "disagree": 0, "too_close_to_tell": 1}}, "DD-r²SCAN against HSE06": {"on_each_member's_sign": {"agree": 2, "disagree": 0}, "on_each_pair's_order": {"agree": 0, "disagree": 0, "too_close_to_tell": 1}, "mean_difference": -0.3, "mean_absolute_difference_as_percent_of_the_mean_size": 1.8, "mean_absolute_difference_in_changes_between_members_as_percent_of_their_mean_size": 22.2}, "r²SCAN against HSE06": {"on_each_member's_sign": {"agree": 2, "disagree": 0}, "on_each_pair's_order": {"agree": 1, "disagree": 0}, "mean_difference": -0.5, "mean_absolute_difference_as_percent_of_the_mean_size": 3.1, "mean_absolute_difference_in_changes_between_members_as_percent_of_their_mean_size": 66.7}}}]}